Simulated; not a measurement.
{"material": "Pnma Ni₃B(011) on Pca2₁ ZrO₂(100)", "family": "metals on semiconductors and insulators", "design": {"substrate": "ZrO2 Pca2_1", "film": "Ni3B", "fit": 1}, "method": "One abrupt interface between two stoichiometric slabs in vacuum, at 0 K, with the film strained to the substrate. Indices are on the axes of each space group's standard setting. Each crystal was relaxed beforehand in r²SCAN+rVV10 in VASP. The learned potential PET-MAD ranked its faces and endings, and with D3 chose the arrangement, and but for magnetic metals and some other magnets set the film's thinning and inner displacements and each slab's far face, which DFT holds as they are. r²SCAN+rVV10 in our DFT code (PAW, 480 eV, dipole correction) relaxed up to 6 Å on each side of the interface, and the same atoms of each slab alone, for up to three pairs of endings. The values are those of the pair with the highest work of separation less the cost of its two cuts, which is the potential's less what the bare slabs gain in DFT. Band edges are those of the unstrained bulk crystals in HSE06, plus any spin–orbit shift from r²SCAN in VASP, lined up by the atoms' potentials in each slab's middle, and followed to the interface along any field there.", "check_against_measurements": {"summary": "The barriers were compared with published measurements on 249 pairs, whatever face was measured and with a pair's two barriers related by its measured gap, and were 0.45 eV off for electrons and 0.53 for holes (root mean square), with the largest misses on wide gaps. Their differences between two substrates under one metal beat predicting none, though for electrons only narrowly without the gaps of over 5 eV, but those between two metals on one substrate didn't: they were 0.44 eV off against 0.38, though 70% of those measured at 0.2 eV or more had the right sign. The works were compared with those of 62 pairs, mostly from liquid drops on ceramics or glass and then raised by 28% (the median by which the solid metals' calculated surface energies exceed their liquids' measured surface tensions), and were 0.76 J/m² too high on average, most of all on nitrides, SiC and diamond, and their differences were worse than predicting none (1.04 against 0.54 J/m²). The dipole is unchecked. Where two metals' barriers were calculated to differ by 0.65 eV or more, the measured difference was typically a third of that, so a ranking of metals is the calculation's, and may not hold in real contacts. The 25 electron barriers that were calculated at 0.6 eV or less, with 1.5 eV or more for holes, were 0.5 eV too low on average. About a fifth of the library was added after this comparison: most of its magnets, ordered alloys and semimetals, every crystal of over 24 atoms, and those with Pr, Nd or a noble gas. Eleven electron barriers with those metals, seven of them Cr's, were then 0.77 eV off, or 0.43 without Cr on BN, which was 2.2 eV too low. Three more were stopped unfinished.", "properties": {"electron barrier": {"bar": "missed, with an error in a change of substrate of 0.63 eV, against a bar of 0.40 and 1.31 for predicting no change", "least_change_taken_as_resolved": "0.65 eV"}, "hole barrier": {"bar": "missed, with an error in a change of substrate of 0.80 eV, against a bar of 0.40 and 1.71 for predicting no change", "least_change_taken_as_resolved": "0.8 eV"}}, "failed": {"a barrier's change between two metals on one substrate": "an error of 0.44 eV, against a bar of 0.40 and 0.38 for predicting no change", "work of separation": "an error in a change of 1.04 J/m², against a bar of 0.45 and 0.54 for predicting no change"}}, "known_limit": "Against measurements of liquid metals on crystals with a gap, this method's works of separation did worse than predicting no change. They are those of ideal, clean faces, and can be many times the measured ones, above all on diamond, SiC and nitrides.", "warnings": ["Nothing tests how far the two crystals would react in time, or whether this interface could be grown. Other faces, endings or oxygen contents can give very different values."], "caution": "Some of these results are doubtful; see the notes after them.", "substrate": {"formula": "ZrO2", "space_group": "Pca2_1", "lattice_lengths_A": [5.272, 5.064, 5.085], "face": "(100)", "cells_in_the_ending": 1, "outer_planes_before_relaxing": "O, O at 0.5 Å, Zr at 1.1 Å, Zr at 1.4 Å (the cut goes through a plane of O₂, and leaves it partly filled, with O)", "on_the_relaxed_bare_face": "each element's outermost atom lies at a depth of 0.0 Å for O and 0.9 Å for Zr", "hse06_gap_eV": 5.5, "r2scan_rvv10_gap_without_spin_orbit_coupling_eV": 4.39, "spin_orbit_coupling_included": true, "bare_ionisation_energy_eV": 8.55, "bare_electron_affinity_eV": 3.05}, "film": {"formula": "Ni3B", "space_group": "Pnma", "lattice_lengths_A": [5.139, 6.54, 4.328], "face": "(011)", "cells_in_the_ending": 1, "outer_planes_before_relaxing": "Ni₂, Ni₂ at 0.3 Å, B₂ at 0.7 Å, Ni₂ at 1.0 Å", "on_the_relaxed_bare_face": "each element's outermost atom lies at a depth of 0.0 Å for Ni and 0.5 Å for B", "note": "The lattice lengths are the unstrained crystal's, and the bare levels the strained film's.", "bare_work_function_eV": 4.94}, "fit": "2 cells of Ni₃B(011) on 3 of ZrO₂(100), with [100] along [010], in 77.3 Å² and 254 atoms; the film is strained by −1.5% and −2.7% in the plane and +2.6% along its normal", "values": {"electron_barrier_eV": 1.64, "hole_barrier_eV": 3.86, "work_of_separation_J_per_m2": 1.59, "shortest_distance_across_A": 1.9, "interface_dipole_eV": 0.25}, "standard_errors": {}, "definitions": {"electron_barrier_eV": "The substrate's conduction edge less the Fermi level.", "hole_barrier_eV": "The Fermi level less the substrate's valence edge.", "work_of_separation_J_per_m2": "The energy to part the interface into two relaxed slabs, with the film still strained.", "shortest_distance_across_A": "The shortest distance between an atom of the substrate and one of the film.", "interface_dipole_eV": "How far joining raises the film's levels against the substrate's, from where a common vacuum level puts them."}, "search": ["the learned potential PET-MAD, with D3's dispersion, relaxed 64 placings of 3 pairs of endings, and has a work of separation of 1.79 J/m² for this one", "ZrO₂ ends, before relaxing and in one cell of its face, in O, O at 0.5 Å, Zr at 1.1 Å, Zr at 1.4 Å (the cut goes through a plane of O₂, and leaves it partly filled, with O)", "Ni₃B ends, before relaxing and in one cell of its face, in Ni₂, Ni₂ at 0.3 Å, B₂ at 0.7 Å, Ni₂ at 1.0 Å"], "other_endings": ["in the same DFT with Ni₃B ending in Ni₂, B₂ at 0.3 Å, Ni₂ at 0.7 Å, Ni₂ at 1.4 Å, which ranks 0.23 J/m² behind: electron barrier 1.36 eV, hole barrier 4.14 eV, dipole +0.19 eV and work of separation 1.62 J/m², with a bare work function of 4.60 eV for Ni₃B and B–O nearest across (its joined cell's furthest atom, of O, moved 0.90 Å)", "in the same DFT with Ni₃B ending in Ni, Ni at 0.9 Å, Ni₂ at 1.2 Å, B₂ at 1.6 Å (the cut goes through a plane of Ni₂, and leaves it partly filled, with Ni), which ranks 0.39 J/m² behind: electron barrier 1.59 eV, hole barrier 3.91 eV, dipole −0.06 eV and work of separation 1.46 J/m², with a bare work function of 4.58 eV for Ni₃B and Ni–O nearest across (its joined cell's furthest atom, of Ni, moved 0.90 Å)"], "bonding": "shortest distance across 1.90 Å (Ni–O, the film's atom first); contacts within 1.17 times their covalent radii and 0.7 Å of both atoms' shortest: Ni–O 11.6 per nm² at 1.90–2.07 Å, Ni–Zr 3.9 per nm² at 2.58–3.19 Å", "structure": {"cell_A": [[5.064, 0.0, 0.0], [0.0, 15.256, 0.0], [0.0, 0.0, 46.08]], "symbols": "O O Zr Zr O O O O Zr Zr O O O O Zr Zr O O O O Zr Zr O O O O Zr Zr O O O O Zr Zr O O O O Zr Zr O O O O Zr Zr O O O O Zr Zr O O O O Zr Zr O O O O Zr Zr O O O O Zr Zr O O O O Zr Zr O O O O Zr Zr O O O O Zr Zr O O O O Zr Zr O O O O Zr Zr O O O O Zr Zr O O O O Zr Zr O O O O Zr Zr O O O O Zr Zr O O Ni Ni Ni Ni B B Ni Ni Ni Ni B B Ni Ni Ni Ni Ni Ni Ni Ni B B Ni Ni Ni Ni B B Ni Ni Ni Ni Ni Ni Ni Ni B B Ni Ni Ni Ni B B Ni Ni Ni Ni Ni Ni Ni Ni B B Ni Ni Ni Ni B B Ni Ni Ni Ni Ni Ni Ni Ni B B Ni Ni Ni Ni B B Ni Ni Ni Ni Ni Ni Ni Ni B B Ni Ni Ni Ni B B Ni Ni Ni Ni Ni Ni Ni Ni B B Ni Ni Ni Ni B B Ni Ni Ni Ni Ni Ni Ni Ni B B Ni Ni Ni Ni B B Ni Ni Ni Ni", "substrate_atoms": 126, "positions_from_the_learned_potential_A": [[0.03, 3.84, 6.63], [2.51, 1.14, 6.81], [1.22, 2.55, 7.58], [3.83, 15.21, 7.73], [2.74, 3.48, 8.43], [0.1, 1.27, 8.69], [0.11, 3.8, 9.23], [2.77, 0.86, 9.55], [3.85, 2.54, 10.17], [1.19, 15.24, 10.46], [2.21, 3.31, 11.06], [4.89, 1.26, 11.47], [4.88, 3.8, 11.8], [2.17, 0.71, 12.27], [1.18, 2.55, 12.8], [3.88, 0.01, 13.13], [2.89, 3.25, 13.66], [0.19, 1.27, 14.19], [0.19, 3.81, 14.38], [2.89, 0.71, 14.9], [3.88, 2.55, 15.44], [1.18, 0.01, 15.76], [2.17, 3.25, 16.3], [4.87, 1.27, 16.83], [4.87, 3.81, 17.01], [2.17, 0.71, 17.54], [1.18, 2.55, 18.08], [3.88, 0.01, 18.4], [2.89, 3.25, 18.94], [0.2, 1.27, 19.45], [0.2, 3.81, 19.72], [2.87, 0.78, 20.15], [3.88, 2.55, 20.71], [1.19, 0.03, 20.98], [2.36, 3.46, 21.69], [4.96, 1.31, 22.04], [5.03, 3.83, 22.43], [2.31, 0.9, 22.7], [1.28, 2.51, 23.4], [3.88, 0.06, 23.58], [2.99, 3.24, 24.25], [0.33, 1.01, 24.58], [0.03, 8.92, 6.63], [2.51, 6.23, 6.81], [1.22, 7.64, 7.58], [3.83, 5.04, 7.73], [2.74, 8.57, 8.43], [0.1, 6.35, 8.69], [0.11, 8.89, 9.23], [2.77, 5.95, 9.55], [3.85, 7.63, 10.17], [1.19, 5.06, 10.46], [2.21, 8.4, 11.06], [4.89, 6.35, 11.47], [4.88, 8.89, 11.8], [2.17, 5.79, 12.27], [1.18, 7.64, 12.8], [3.88, 5.09, 13.13], [2.89, 8.34, 13.66], [0.19, 6.36, 14.19], [0.19, 8.9, 14.38], [2.89, 5.79, 14.9], [3.88, 7.64, 15.44], [1.18, 5.09, 15.76], [2.17, 8.34, 16.3], [4.87, 6.36, 16.83], [4.87, 8.9, 17.01], [2.17, 5.79, 17.54], [1.18, 7.64, 18.08], [3.88, 5.09, 18.4], [2.89, 8.34, 18.94], [0.16, 6.36, 19.46], [0.16, 8.9, 19.73], [2.84, 5.85, 20.19], [3.82, 7.64, 20.72], [1.16, 5.13, 21.03], [2.13, 8.35, 21.62], [4.84, 6.36, 22.03], [4.83, 8.94, 22.5], [2.12, 5.88, 22.93], [1.08, 7.58, 23.42], [3.78, 5.0, 23.56], [2.47, 8.79, 24.19], [4.72, 6.55, 24.61], [0.03, 14.01, 6.63], [2.51, 11.32, 6.81], [1.22, 12.73, 7.58], [3.83, 10.12, 7.73], [2.74, 13.66, 8.43], [0.1, 11.44, 8.69], [0.11, 13.97, 9.23], [2.77, 11.03, 9.55], [3.85, 12.71, 10.17], [1.19, 10.15, 10.46], [2.21, 13.48, 11.06], [4.89, 11.43, 11.47], [4.88, 13.97, 11.8], [2.17, 10.88, 12.27], [1.18, 12.72, 12.8], [3.88, 10.18, 13.13], [2.89, 13.42, 13.66], [0.19, 11.44, 14.19], [0.19, 13.98, 14.38], [2.89, 10.88, 14.9], [3.88, 12.72, 15.44], [1.18, 10.18, 15.76], [2.17, 13.42, 16.3], [4.87, 11.44, 16.83], [4.87, 13.98, 17.01], [2.17, 10.88, 17.54], [1.18, 12.72, 18.08], [3.88, 10.18, 18.4], [2.89, 13.42, 18.94], [0.18, 11.43, 19.46], [0.18, 13.98, 19.7], [2.86, 10.89, 20.2], [3.89, 12.69, 20.71], [1.18, 10.15, 21.04], [2.25, 13.54, 21.57], [4.97, 11.45, 22.05], [4.93, 14.02, 22.4], [2.32, 11.07, 22.83], [1.26, 12.73, 23.31], [3.86, 10.24, 23.79], [2.69, 13.79, 24.22], [4.86, 11.92, 24.56], [4.07, 0.7, 39.45], [1.45, 4.52, 39.45], [3.22, 6.1, 39.27], [2.3, 2.29, 39.27], [0.88, 0.97, 39.0], [4.64, 4.79, 39.0], [0.52, 6.59, 38.74], [5.0, 2.77, 38.74], [2.35, 0.27, 37.89], [3.17, 4.08, 37.89], [2.07, 5.8, 37.67], [3.45, 1.99, 37.67], [4.95, 0.75, 37.22], [0.57, 4.57, 37.22], [3.87, 6.22, 36.85], [1.65, 2.41, 36.85], [4.17, 2.93, 36.0], [1.35, 14.37, 36.0], [3.11, 0.79, 35.63], [2.41, 4.6, 35.63], [0.9, 3.36, 35.28], [4.62, 14.8, 35.28], [0.56, 1.24, 34.95], [4.95, 5.06, 34.95], [2.42, 2.6, 34.23], [3.1, 6.42, 34.23], [2.09, 0.5, 33.9], [3.43, 4.31, 33.9], [4.93, 3.06, 33.55], [0.58, 14.5, 33.55], [3.89, 0.9, 33.17], [1.62, 4.71, 33.18], [4.16, 5.28, 32.31], [1.36, 1.46, 32.3], [3.12, 3.11, 31.93], [2.4, 14.55, 31.93], [0.9, 5.68, 31.58], [4.62, 1.86, 31.58], [0.56, 3.57, 31.25], [4.96, 15.01, 31.25], [2.42, 4.93, 30.53], [3.09, 1.12, 30.52], [2.08, 2.82, 30.19], [3.43, 14.26, 30.2], [4.94, 5.39, 29.87], [0.57, 1.58, 29.84], [3.88, 3.26, 29.46], [1.63, 14.66, 29.46], [4.16, 15.25, 28.63], [1.28, 3.77, 28.62], [3.11, 5.35, 28.25], [2.37, 1.68, 28.23], [0.89, 0.4, 27.86], [4.56, 4.15, 27.7], [0.66, 5.88, 27.63], [4.81, 2.12, 27.58], [2.44, 14.79, 26.9], [3.11, 3.34, 26.22], [2.12, 5.19, 26.52], [3.33, 1.31, 26.58], [4.75, 0.08, 26.17], [0.73, 3.89, 26.15], [4.01, 5.55, 26.07], [1.49, 1.59, 26.0], [4.07, 8.33, 39.45], [1.45, 12.15, 39.45], [3.22, 13.73, 39.27], [2.3, 9.91, 39.27], [0.88, 8.6, 39.0], [4.64, 12.42, 39.0], [0.52, 14.21, 38.74], [5.0, 10.4, 38.74], [2.35, 7.89, 37.89], [3.17, 11.71, 37.89], [2.07, 13.43, 37.67], [3.45, 9.62, 37.67], [4.95, 8.38, 37.22], [0.57, 12.2, 37.22], [3.87, 13.85, 36.85], [1.65, 10.03, 36.85], [4.17, 10.56, 36.0], [1.35, 6.75, 36.0], [3.11, 8.41, 35.63], [2.41, 12.23, 35.63], [0.9, 10.99, 35.28], [4.62, 7.17, 35.28], [0.56, 8.87, 34.95], [4.95, 12.68, 34.95], [2.42, 10.23, 34.23], [3.1, 14.05, 34.23], [2.09, 8.12, 33.9], [3.43, 11.94, 33.9], [4.93, 10.69, 33.55], [0.58, 6.87, 33.55], [3.89, 8.52, 33.17], [1.62, 12.34, 33.18], [4.16, 12.9, 32.31], [1.36, 9.09, 32.3], [3.12, 10.74, 31.93], [2.4, 6.92, 31.93], [0.9, 13.3, 31.58], [4.62, 9.49, 31.58], [0.56, 11.2, 31.25], [4.96, 7.38, 31.25], [2.43, 12.55, 30.53], [3.1, 8.74, 30.53], [2.09, 10.45, 30.18], [3.43, 6.63, 30.2], [4.96, 13.01, 29.87], [0.58, 9.19, 29.87], [3.91, 10.84, 29.48], [1.64, 7.04, 29.49], [4.18, 7.57, 28.6], [1.37, 11.45, 28.56], [3.19, 13.03, 28.28], [2.38, 9.24, 28.27], [0.92, 7.95, 27.83], [4.63, 11.76, 27.86], [0.46, 13.55, 27.54], [5.02, 9.68, 27.55], [2.46, 7.22, 26.82], [3.11, 11.0, 26.8], [2.05, 12.74, 26.74], [3.47, 8.99, 26.64], [4.88, 7.77, 26.08], [0.68, 11.51, 26.17], [3.71, 13.1, 25.71], [1.69, 9.27, 25.81]], "relaxed_positions_A": [[0.03, 3.84, 6.63], [2.51, 1.14, 6.81], [1.22, 2.55, 7.58], [3.83, 15.21, 7.73], [2.74, 3.48, 8.43], [0.1, 1.27, 8.69], [0.11, 3.8, 9.23], [2.77, 0.86, 9.55], [3.85, 2.54, 10.17], [1.19, 15.24, 10.46], [2.21, 3.31, 11.06], [4.89, 1.26, 11.47], [4.88, 3.8, 11.8], [2.17, 0.71, 12.27], [1.18, 2.55, 12.8], [3.88, 0.01, 13.13], [2.89, 3.25, 13.66], [0.19, 1.27, 14.19], [0.19, 3.81, 14.38], [2.89, 0.71, 14.9], [3.88, 2.55, 15.44], [1.18, 0.01, 15.76], [2.17, 3.25, 16.3], [4.87, 1.27, 16.83], [4.87, 3.81, 17.01], [2.17, 0.71, 17.54], [1.18, 2.55, 18.08], [3.88, 0.01, 18.4], [2.89, 3.25, 18.94], [0.21, 1.26, 19.42], [0.19, 3.81, 19.7], [2.89, 0.76, 20.14], [3.9, 2.54, 20.74], [1.21, 0.01, 21.01], [2.35, 3.44, 21.66], [4.97, 1.29, 22.02], [5.03, 3.81, 22.41], [2.32, 0.87, 22.7], [1.28, 2.48, 23.42], [3.89, 0.03, 23.6], [2.99, 3.23, 24.22], [0.33, 0.98, 24.57], [0.03, 8.92, 6.63], [2.51, 6.23, 6.81], [1.22, 7.64, 7.58], [3.83, 5.04, 7.73], [2.74, 8.57, 8.43], [0.1, 6.35, 8.69], [0.11, 8.89, 9.23], [2.77, 5.95, 9.55], [3.85, 7.63, 10.17], [1.19, 5.06, 10.46], [2.21, 8.4, 11.06], [4.89, 6.35, 11.47], [4.88, 8.89, 11.8], [2.17, 5.79, 12.27], [1.18, 7.64, 12.8], [3.88, 5.09, 13.13], [2.89, 8.34, 13.66], [0.19, 6.36, 14.19], [0.19, 8.9, 14.38], [2.89, 5.79, 14.9], [3.88, 7.64, 15.44], [1.18, 5.09, 15.76], [2.17, 8.34, 16.3], [4.87, 6.36, 16.83], [4.87, 8.9, 17.01], [2.17, 5.79, 17.54], [1.18, 7.64, 18.08], [3.88, 5.09, 18.4], [2.89, 8.34, 18.94], [0.18, 6.36, 19.43], [0.17, 8.9, 19.71], [2.86, 5.84, 20.17], [3.84, 7.64, 20.73], [1.18, 5.11, 21.04], [2.14, 8.32, 21.59], [4.84, 6.34, 22.0], [4.83, 8.93, 22.51], [2.1, 5.85, 22.92], [1.06, 7.55, 23.44], [3.78, 4.99, 23.55], [2.44, 8.78, 24.19], [4.7, 6.55, 24.58], [0.03, 14.01, 6.63], [2.51, 11.32, 6.81], [1.22, 12.73, 7.58], [3.83, 10.12, 7.73], [2.74, 13.66, 8.43], [0.1, 11.44, 8.69], [0.11, 13.97, 9.23], [2.77, 11.03, 9.55], [3.85, 12.71, 10.17], [1.19, 10.15, 10.46], [2.21, 13.48, 11.06], [4.89, 11.43, 11.47], [4.88, 13.97, 11.8], [2.17, 10.88, 12.27], [1.18, 12.72, 12.8], [3.88, 10.18, 13.13], [2.89, 13.42, 13.66], [0.19, 11.44, 14.19], [0.19, 13.98, 14.38], [2.89, 10.88, 14.9], [3.88, 12.72, 15.44], [1.18, 10.18, 15.76], [2.17, 13.42, 16.3], [4.87, 11.44, 16.83], [4.87, 13.98, 17.01], [2.17, 10.88, 17.54], [1.18, 12.72, 18.08], [3.88, 10.18, 18.4], [2.89, 13.42, 18.94], [0.19, 11.43, 19.42], [0.18, 13.98, 19.69], [2.88, 10.89, 20.18], [3.91, 12.68, 20.73], [1.21, 10.14, 21.05], [2.27, 13.52, 21.57], [5.0, 11.43, 22.01], [4.97, 14.0, 22.41], [2.35, 11.05, 22.8], [1.28, 12.69, 23.35], [3.85, 10.21, 23.81], [2.77, 13.71, 24.21], [4.87, 11.87, 24.53], [4.05, 0.73, 39.48], [1.42, 4.55, 39.48], [3.2, 6.13, 39.3], [2.28, 2.31, 39.3], [0.86, 1.0, 39.02], [4.62, 4.82, 39.03], [0.5, 6.61, 38.77], [4.98, 2.8, 38.77], [2.33, 0.29, 37.92], [3.15, 4.11, 37.92], [2.05, 5.83, 37.7], [3.43, 2.02, 37.7], [4.93, 0.78, 37.25], [0.55, 4.6, 37.25], [3.85, 6.25, 36.88], [1.63, 2.43, 36.88], [4.14, 2.96, 36.03], [1.33, 14.4, 36.03], [3.09, 0.81, 35.66], [2.39, 4.63, 35.66], [0.88, 3.39, 35.31], [4.6, 14.83, 35.31], [0.54, 1.27, 34.98], [4.93, 5.08, 34.98], [2.4, 2.63, 34.26], [3.07, 6.44, 34.26], [2.06, 0.52, 33.93], [3.41, 4.34, 33.93], [4.91, 3.09, 33.58], [0.56, 14.53, 33.58], [3.87, 0.92, 33.2], [1.6, 4.74, 33.2], [4.13, 5.3, 32.34], [1.34, 1.49, 32.33], [3.1, 3.14, 31.96], [2.38, 14.58, 31.96], [0.88, 5.7, 31.61], [4.6, 1.89, 31.61], [0.54, 3.59, 31.28], [4.93, 15.04, 31.28], [2.39, 4.96, 30.56], [3.07, 1.15, 30.54], [2.07, 2.85, 30.22], [3.41, 14.28, 30.23], [4.91, 5.42, 29.9], [0.55, 1.6, 29.87], [3.87, 3.28, 29.5], [1.6, 14.68, 29.48], [4.13, 15.26, 28.65], [1.25, 3.8, 28.66], [3.08, 5.37, 28.28], [2.34, 1.73, 28.24], [0.87, 0.42, 27.87], [4.5, 4.14, 27.69], [0.63, 5.88, 27.64], [4.79, 2.12, 27.61], [2.4, 14.8, 26.91], [3.12, 3.32, 26.21], [2.1, 5.19, 26.52], [3.31, 1.31, 26.59], [4.71, 0.06, 26.22], [0.73, 3.85, 26.19], [3.99, 5.51, 26.07], [1.46, 1.58, 26.01], [4.05, 8.36, 39.48], [1.42, 12.17, 39.48], [3.2, 13.76, 39.3], [2.28, 9.94, 39.3], [0.86, 8.63, 39.02], [4.62, 12.44, 39.03], [0.5, 14.24, 38.77], [4.98, 10.43, 38.77], [2.33, 7.92, 37.92], [3.15, 11.74, 37.92], [2.05, 13.46, 37.7], [3.43, 9.64, 37.7], [4.93, 8.41, 37.25], [0.55, 12.22, 37.25], [3.85, 13.88, 36.88], [1.63, 10.06, 36.88], [4.14, 10.59, 36.03], [1.33, 6.77, 36.03], [3.09, 8.44, 35.66], [2.39, 12.25, 35.66], [0.88, 11.02, 35.31], [4.6, 7.2, 35.31], [0.54, 8.9, 34.98], [4.93, 12.71, 34.98], [2.4, 10.26, 34.26], [3.07, 14.07, 34.26], [2.06, 8.15, 33.93], [3.41, 11.96, 33.93], [4.91, 10.72, 33.58], [0.56, 6.9, 33.58], [3.87, 8.55, 33.2], [1.6, 12.37, 33.2], [4.13, 12.93, 32.34], [1.34, 9.12, 32.33], [3.1, 10.77, 31.96], [2.38, 6.95, 31.96], [0.88, 13.33, 31.61], [4.6, 9.52, 31.61], [0.54, 11.22, 31.28], [4.93, 7.41, 31.28], [2.4, 12.58, 30.55], [3.08, 8.77, 30.55], [2.07, 10.48, 30.21], [3.41, 6.66, 30.23], [4.94, 13.03, 29.9], [0.56, 9.22, 29.89], [3.89, 10.86, 29.5], [1.61, 7.07, 29.51], [4.15, 7.59, 28.62], [1.35, 11.45, 28.59], [3.17, 13.04, 28.29], [2.35, 9.24, 28.28], [0.9, 7.96, 27.83], [4.61, 11.76, 27.85], [0.46, 13.55, 27.57], [4.98, 9.69, 27.58], [2.45, 7.2, 26.85], [3.07, 11.0, 26.81], [2.03, 12.74, 26.74], [3.44, 8.98, 26.66], [4.85, 7.74, 26.13], [0.68, 11.49, 26.17], [3.75, 13.09, 25.76], [1.66, 9.25, 25.85]], "largest_force_eV_per_A": 0.079}, "notes_on_the_results": {"warnings": ["ZrO₂'s bare levels, and so the dipole, are those of its partly filled plane, and may be far from a real surface's. So may the line-up, where the crystals hardly bond."]}, "run_times": ["structure search with the learned potential PET-MAD and D3 (254 atoms): 1,017 s on 16 vCPUs (AMD EPYC).", "r²SCAN+rVV10 potentials and edges of a bulk crystal in our DFT code (12 atoms): 8 s on 16 vCPUs (Intel Xeon).", "HSE06 band edges of a bulk crystal in our DFT code (12 atoms): 8 s on 16 vCPUs (AMD EPYC).", "r²SCAN+rVV10 relaxation of a slab in our DFT code, 8 runs (126 to 254 atoms): 93 to 3,806 s each on 16 vCPUs (AMD EPYC, Intel Xeon).", "r²SCAN+rVV10 single point of a slab in our DFT code, 3 runs (254 atoms): 618 to 719 s each on 60 vCPUs (Intel Xeon).", "r²SCAN+rVV10 single point of a slab in our DFT code, 4 runs (126 to 128 atoms): 140 to 301 s each on 16 vCPUs (AMD EPYC, Intel Xeon)."]}